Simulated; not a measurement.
{"material": "P3₁21 Te(10-10) on I4/m Ba₂CaWO₆(110)", "family": "junctions of semiconductors and insulators", "design": {"substrate": "Ba2CaWO6", "film": "Te", "fit": 1}, "method": "One abrupt interface between two stoichiometric slabs in vacuum, at 0 K, with the film strained to the substrate. Indices are on the axes of each space group's standard setting. Each crystal was relaxed beforehand in r²SCAN+rVV10 in VASP. The learned potential PET-MAD ranked its faces and endings, and with D3 chose the arrangement, and but for magnetic metals and some other magnets set the film's thinning and inner displacements and each slab's far face, which DFT holds as they are. r²SCAN+rVV10 in our DFT code (PAW, 480 eV, dipole correction) relaxed up to 6 Å on each side of the interface, and the same atoms of each slab alone, for up to three pairs of endings. The values are those of the pair with the highest work of separation less the cost of its two cuts, which is the potential's less what the bare slabs gain in DFT. Band edges are those of the unstrained bulk crystals in HSE06, plus any spin–orbit shift from r²SCAN in VASP, lined up by the atoms' potentials in each slab's middle, and followed to the interface along any field there.", "check_against_measurements": {"summary": "The valence offsets were compared with published measurements on 103 pairs, whatever face was measured, and the conduction offsets on 40, many of them derived from measured gaps. They were 0.91 and 0.93 eV off (root mean square). Half of the valence offsets were within 0.38 eV, but 19 missed by over 1 eV, and the worst by 3.9 eV. Sorted afterwards, those with a face that is said to be made neutral by a partly filled plane, or with a warning of a field, did no better than predicting no change, and those with a gap of over 6 eV were about 1.2 eV off. The work and the dipole are unchecked. About a fifth of the library was added after this comparison: most of its magnets, ordered alloys and semimetals, every crystal of over 24 atoms, and those with Pr, Nd or a noble gas.", "properties": {"valence offset": {"bar": "missed, with a mean error in a change of 0.92 eV, against a bar of 0.35 and 1.76 for predicting no change", "least_change_taken_as_resolved": "0.95 eV"}, "conduction offset": {"bar": "missed, with a mean error in a change of 0.70 eV, against a bar of 0.35 and 1.42 for predicting no change", "least_change_taken_as_resolved": "0.95 eV"}}}, "known_limit": "Our DFT code often warns that a k-mesh, which is shifted off Γ, lacks the crystal's symmetry. For 107 bulk crystals with that warning, the HSE06 gaps were within 0.1 eV of VASP's. Its effect on the slabs is untested.", "warnings": ["Nothing tests how far the two crystals would react in time, or whether this interface could be grown. Other faces, endings or oxygen contents can give very different values."], "substrate": {"formula": "Ba2CaWO6", "space_group": "I4/m", "lattice_lengths_A": [5.925, 5.925, 8.382], "face": "(110)", "cells_in_the_ending": 1, "outer_planes_before_relaxing": "Ba₂O, O at 0.3 Å, CaWO₄ at 2.3 Å", "on_the_relaxed_bare_face": "each element's outermost atom lies at a depth of 0.0 Å for O, 0.3 Å for Ba, 2.2 Å for Ca and 2.3 Å for W", "hse06_gap_eV": 4.25, "r2scan_rvv10_gap_without_spin_orbit_coupling_eV": 3.27, "spin_orbit_coupling_included": true, "bare_ionisation_energy_eV": 5.32, "bare_electron_affinity_eV": 1.08}, "film": {"formula": "Te", "space_group": "P3_121", "lattice_lengths_A": [4.467, 4.467, 5.95], "face": "(10-10)", "cells_in_the_ending": 1, "outer_planes_before_relaxing": "Te, Te at 1.0 Å, Te at 2.1 Å", "note": "The lattice lengths are the unstrained crystal's, and the bare levels the strained film's.", "hse06_gap_eV": 0.41, "r2scan_rvv10_gap_without_spin_orbit_coupling_eV": 0.34, "spin_orbit_coupling_included": true, "bare_ionisation_energy_eV": 4.69, "bare_electron_affinity_eV": 4.28}, "fit": "4 cells of Te(10-10) on 3 of Ba₂CaWO₆(110), with [0001] along [1-11], in 105.3 Å² and 222 atoms; the film is strained by −0.4% and −0.5% in the plane and +0.8% along its normal", "values": {"valence_offset_eV": 2.95, "conduction_offset_eV": -0.88, "work_of_separation_J_per_m2": 0.61, "shortest_distance_across_A": 2.14, "interface_dipole_eV": 2.32, "alignment": "straddling (type I), with the lower conduction edge in Te and the higher valence edge in Te"}, "standard_errors": {}, "definitions": {"valence_offset_eV": "The film's valence edge less the substrate's.", "conduction_offset_eV": "The film's conduction edge less the substrate's.", "work_of_separation_J_per_m2": "The energy to part the interface into two relaxed slabs, with the film still strained.", "shortest_distance_across_A": "The shortest distance between an atom of the substrate and one of the film.", "interface_dipole_eV": "How far joining raises the film's levels against the substrate's, from where a common vacuum level puts them."}, "search": ["the learned potential PET-MAD, with D3's dispersion, relaxed 64 placings of 2 pairs of endings, and has a work of separation of 0.66 J/m² for this one", "Ba₂CaWO₆ ends, before relaxing and in one cell of its face, in Ba₂O, O at 0.3 Å, CaWO₄ at 2.3 Å", "Te ends, before relaxing and in one cell of its face, in Te, Te at 1.0 Å, Te at 2.1 Å", "Te is chiral, and the search may have laid it in either hand"], "other_endings": ["in the same DFT with Ba₂CaWO₆ ending in CaWO₄, Ba₂O at 2.1 Å, O at 2.3 Å, which ranks 0.22 J/m² behind: valence offset +1.89 eV, conduction offset −1.94 eV, dipole +0.23 eV and work of separation 0.38 J/m², with a bare ionisation energy of 6.35 eV for Ba₂CaWO₆ and Te–O nearest across (its joined cell's furthest atom, of W, moved 0.28 Å)"], "bonding": "shortest distance across 2.14 Å (Te–O, the film's atom first); contacts within 1.17 times their covalent radii and 0.7 Å of both atoms' shortest: Te–O 2.8 per nm² at 2.14–2.27 Å, Te–Ba 2.8 per nm² at 3.43–4.06 Å", "structure": {"cell_A": [[5.926, 0.0, 0.0], [-0.006, 17.777, 0.0], [0.0, 0.0, 57.6]], "symbols": "O Ca W O O O O Ba Ba O O Ca W O O O O Ba Ba O O Ca W O O O O Ba Ba O O Ca W O O O O Ba Ba O O Ca W O O O O Ba Ba O O Ca W O O O O Ba Ba O O Ca W O O O O Ba Ba O O Ca W O O O O Ba Ba O O Ca W O O O O Ba Ba O O Ca W O O O O Ba Ba O O Ca W O O O O Ba Ba O O Ca W O O O O Ba Ba O O Ca W O O O O Ba Ba O O Ca W O O O O Ba Ba O O Ca W O O O O Ba Ba O Te Te Te Te Te Te Te Te Te Te Te Te Te Te Te Te Te Te Te Te Te Te Te Te Te Te Te Te Te Te Te Te Te Te Te Te Te Te Te Te Te Te Te Te Te Te Te Te Te Te Te Te Te Te Te Te Te Te Te Te Te Te Te Te Te Te Te Te Te Te Te Te", "substrate_atoms": 150, "positions_from_the_learned_potential_A": [[4.61, 4.61, 7.32], [2.97, 2.97, 7.19], [5.92, 5.92, 7.58], [1.33, 4.61, 7.38], [4.61, 1.33, 7.37], [1.33, 1.33, 7.41], [5.89, 5.89, 9.38], [2.96, 5.93, 9.35], [0.01, 2.96, 9.35], [3.0, 3.0, 9.54], [1.6, 1.61, 11.44], [-0.0, 5.93, 11.58], [2.96, 2.96, 11.48], [4.32, 1.6, 11.5], [1.61, 4.32, 11.5], [4.32, 4.32, 11.56], [2.92, 2.92, 13.42], [-0.0, 2.96, 13.6], [2.96, 5.93, 13.6], [0.04, 0.04, 13.77], [4.57, 4.57, 15.64], [2.96, 2.96, 15.69], [-0.0, 5.93, 15.69], [1.36, 4.57, 15.69], [4.57, 1.36, 15.69], [1.36, 1.36, 15.75], [5.89, 5.89, 17.61], [2.96, 5.93, 17.79], [-0.0, 2.96, 17.79], [3.0, 3.0, 17.96], [1.6, 1.6, 19.83], [-0.0, 5.93, 19.88], [2.96, 2.96, 19.88], [4.32, 1.6, 19.88], [1.6, 4.32, 19.88], [4.32, 4.32, 19.94], [2.91, 2.91, 21.81], [0.0, 2.97, 21.95], [2.97, 5.92, 21.93], [0.09, 0.08, 22.19], [4.58, 4.57, 23.95], [2.95, 2.98, 24.12], [0.01, 5.93, 24.07], [1.37, 4.59, 24.1], [4.55, 1.37, 24.11], [1.35, 1.37, 24.26], [5.8, 5.89, 25.95], [3.03, 6.08, 25.96], [5.81, 3.03, 26.12], [3.2, 3.21, 26.44], [4.61, 10.54, 7.32], [2.97, 8.89, 7.19], [5.92, 11.85, 7.58], [1.33, 10.53, 7.38], [4.61, 7.26, 7.37], [1.33, 7.25, 7.41], [5.88, 11.81, 9.38], [2.96, 11.86, 9.35], [0.0, 8.89, 9.35], [3.0, 8.93, 9.54], [1.6, 7.54, 11.44], [-0.0, 11.85, 11.58], [2.96, 8.89, 11.48], [4.32, 7.53, 11.5], [1.61, 10.25, 11.5], [4.32, 10.25, 11.56], [2.92, 8.85, 13.42], [-0.0, 8.89, 13.6], [2.96, 11.85, 13.6], [0.04, 5.96, 13.77], [4.56, 10.49, 15.64], [2.96, 8.89, 15.69], [-0.0, 11.85, 15.69], [1.35, 10.49, 15.69], [4.56, 7.28, 15.69], [1.36, 7.28, 15.75], [5.88, 11.81, 17.61], [2.96, 11.85, 17.79], [-0.0, 8.89, 17.79], [3.0, 8.93, 17.96], [1.6, 7.53, 19.83], [-0.0, 11.85, 19.88], [2.96, 8.89, 19.88], [4.32, 7.53, 19.88], [1.6, 10.25, 19.88], [4.32, 10.25, 19.94], [2.9, 8.84, 21.79], [0.01, 8.89, 21.94], [2.96, 11.86, 21.93], [0.1, 5.98, 22.14], [4.57, 10.49, 23.92], [2.97, 8.9, 24.02], [0.01, 11.86, 24.08], [1.37, 10.49, 24.1], [4.56, 7.3, 24.0], [1.35, 7.32, 24.16], [5.79, 11.75, 25.96], [3.03, 11.76, 26.0], [5.84, 8.9, 26.01], [3.27, 8.94, 26.33], [4.6, 16.46, 7.32], [2.96, 14.82, 7.19], [5.92, 17.77, 7.58], [1.33, 16.46, 7.38], [4.61, 13.18, 7.37], [1.33, 13.18, 7.41], [5.88, 17.74, 9.38], [2.96, 0.01, 9.35], [0.0, 14.81, 9.35], [3.0, 14.85, 9.54], [1.6, 13.46, 11.44], [0.0, 0.0, 11.58], [2.96, 14.82, 11.48], [4.32, 13.46, 11.5], [1.6, 16.18, 11.5], [4.32, 16.17, 11.56], [2.92, 14.78, 13.42], [-0.01, 14.81, 13.6], [2.96, 17.78, 13.6], [0.03, 11.89, 13.77], [4.56, 16.42, 15.64], [2.96, 14.81, 15.69], [-0.01, 17.78, 15.69], [1.35, 16.42, 15.69], [4.56, 13.21, 15.69], [1.35, 13.21, 15.75], [5.88, 17.74, 17.61], [2.96, 17.78, 17.79], [-0.01, 14.81, 17.79], [3.0, 14.85, 17.96], [1.6, 13.46, 19.83], [-0.01, 17.78, 19.88], [2.96, 14.81, 19.88], [4.32, 13.46, 19.88], [1.6, 16.17, 19.88], [4.32, 16.17, 19.94], [2.9, 14.77, 21.81], [-0.0, 14.82, 21.96], [2.97, 0.01, 21.95], [0.12, 11.92, 22.15], [4.55, 16.42, 23.97], [2.95, 14.8, 24.09], [5.92, 0.01, 24.13], [1.36, 16.42, 24.13], [4.57, 13.21, 24.04], [1.36, 13.22, 24.21], [5.77, 17.67, 26.0], [2.99, 17.69, 25.99], [5.83, 14.82, 26.11], [3.21, 14.86, 26.41], [0.56, 2.49, 50.41], [4.48, 0.81, 49.49], [2.51, 2.56, 48.37], [0.44, 0.34, 46.46], [4.37, 3.03, 45.44], [2.39, 0.36, 44.41], [0.41, 2.58, 42.57], [4.37, 0.81, 41.55], [2.39, 2.58, 40.51], [0.41, 0.35, 38.68], [4.37, 3.03, 37.65], [2.39, 0.36, 36.61], [0.41, 2.58, 34.78], [4.37, 0.81, 33.75], [2.39, 2.66, 32.75], [0.36, 0.2, 31.11], [4.63, 2.83, 29.89], [2.54, 0.31, 29.35], [0.56, 6.94, 50.41], [4.48, 5.25, 49.49], [2.51, 7.0, 48.37], [0.44, 4.79, 46.46], [4.37, 7.48, 45.44], [2.38, 4.8, 44.41], [0.41, 7.02, 42.57], [4.37, 5.26, 41.55], [2.38, 7.03, 40.51], [0.41, 4.8, 38.68], [4.37, 7.48, 37.65], [2.38, 4.8, 36.61], [0.41, 7.02, 34.78], [4.37, 5.26, 33.75], [2.38, 7.04, 32.74], [0.58, 4.86, 30.6], [4.49, 7.24, 29.55], [2.44, 3.89, 28.37], [0.56, 11.38, 50.41], [4.48, 9.7, 49.49], [2.5, 11.45, 48.37], [0.44, 9.23, 46.46], [4.36, 11.92, 45.44], [2.38, 9.25, 44.41], [0.41, 11.46, 42.57], [4.36, 9.7, 41.55], [2.38, 11.47, 40.51], [0.41, 9.24, 38.68], [4.36, 11.92, 37.65], [2.38, 9.25, 36.61], [0.41, 11.46, 34.78], [4.36, 9.7, 33.75], [2.36, 11.42, 32.67], [0.38, 9.18, 30.61], [4.7, 11.61, 29.62], [2.44, 8.98, 28.32], [0.56, 15.83, 50.41], [4.47, 14.14, 49.49], [2.5, 15.89, 48.37], [0.44, 13.68, 46.46], [4.36, 16.37, 45.44], [2.38, 13.69, 44.41], [0.41, 15.91, 42.57], [4.36, 14.15, 41.55], [2.38, 15.92, 40.51], [0.41, 13.69, 38.68], [4.36, 16.37, 37.65], [2.38, 13.69, 36.61], [0.41, 15.91, 34.78], [4.36, 14.15, 33.75], [2.37, 15.83, 32.73], [0.59, 13.47, 30.64], [4.47, 16.02, 29.87], [2.49, 14.14, 28.35]], "relaxed_positions_A": [[4.61, 4.61, 7.32], [2.97, 2.97, 7.19], [5.92, 5.92, 7.58], [1.33, 4.61, 7.38], [4.61, 1.33, 7.37], [1.33, 1.33, 7.41], [5.89, 5.89, 9.38], [2.96, 5.93, 9.35], [0.01, 2.96, 9.35], [3.0, 3.0, 9.54], [1.6, 1.61, 11.44], [-0.0, 5.93, 11.58], [2.96, 2.96, 11.48], [4.32, 1.6, 11.5], [1.61, 4.32, 11.5], [4.32, 4.32, 11.56], [2.92, 2.92, 13.42], [-0.0, 2.96, 13.6], [2.96, 5.93, 13.6], [0.04, 0.04, 13.77], [4.57, 4.57, 15.64], [2.96, 2.96, 15.69], [-0.0, 5.93, 15.69], [1.36, 4.57, 15.69], [4.57, 1.36, 15.69], [1.36, 1.36, 15.75], [5.89, 5.89, 17.61], [2.96, 5.93, 17.79], [-0.0, 2.96, 17.79], [3.0, 3.0, 17.96], [1.6, 1.6, 19.83], [-0.0, 5.93, 19.88], [2.96, 2.96, 19.88], [4.32, 1.6, 19.88], [1.6, 4.32, 19.88], [4.32, 4.32, 19.94], [2.91, 2.91, 21.81], [-0.0, 2.96, 21.96], [2.96, 5.92, 21.94], [0.1, 0.1, 22.17], [4.58, 4.57, 23.93], [2.95, 2.98, 24.13], [0.01, 5.93, 24.07], [1.39, 4.6, 24.08], [4.55, 1.37, 24.09], [1.35, 1.38, 24.24], [5.8, 5.87, 25.95], [3.04, 6.07, 25.97], [5.82, 3.0, 26.12], [3.2, 3.19, 26.42], [4.61, 10.54, 7.32], [2.97, 8.89, 7.19], [5.92, 11.85, 7.58], [1.33, 10.53, 7.38], [4.61, 7.26, 7.37], [1.33, 7.25, 7.41], [5.88, 11.81, 9.38], [2.96, 11.86, 9.35], [0.0, 8.89, 9.35], [3.0, 8.93, 9.54], [1.6, 7.54, 11.44], [-0.0, 11.85, 11.58], [2.96, 8.89, 11.48], [4.32, 7.53, 11.5], [1.61, 10.25, 11.5], [4.32, 10.25, 11.56], [2.92, 8.85, 13.42], [-0.0, 8.89, 13.6], [2.96, 11.85, 13.6], [0.04, 5.96, 13.77], [4.56, 10.49, 15.64], [2.96, 8.89, 15.69], [-0.0, 11.85, 15.69], [1.35, 10.49, 15.69], [4.56, 7.28, 15.69], [1.36, 7.28, 15.75], [5.88, 11.81, 17.61], [2.96, 11.85, 17.79], [-0.0, 8.89, 17.79], [3.0, 8.93, 17.96], [1.6, 7.53, 19.83], [-0.0, 11.85, 19.88], [2.96, 8.89, 19.88], [4.32, 7.53, 19.88], [1.6, 10.25, 19.88], [4.32, 10.25, 19.94], [2.9, 8.84, 21.79], [0.0, 8.89, 21.95], [2.96, 11.86, 21.94], [0.11, 5.99, 22.14], [4.58, 10.48, 23.89], [2.97, 8.91, 24.03], [0.01, 11.86, 24.08], [1.38, 10.5, 24.09], [4.57, 7.3, 23.99], [1.35, 7.32, 24.17], [5.77, 11.74, 25.95], [3.03, 11.79, 26.02], [5.86, 8.91, 26.03], [3.28, 8.96, 26.32], [4.6, 16.46, 7.32], [2.96, 14.82, 7.19], [5.92, 17.77, 7.58], [1.33, 16.46, 7.38], [4.61, 13.18, 7.37], [1.33, 13.18, 7.41], [5.88, 17.74, 9.38], [2.96, 0.01, 9.35], [0.0, 14.81, 9.35], [3.0, 14.85, 9.54], [1.6, 13.46, 11.44], [0.0, 0.0, 11.58], [2.96, 14.82, 11.48], [4.32, 13.46, 11.5], [1.6, 16.18, 11.5], [4.32, 16.17, 11.56], [2.92, 14.78, 13.42], [-0.01, 14.81, 13.6], [2.96, 17.78, 13.6], [0.03, 11.89, 13.77], [4.56, 16.42, 15.64], [2.96, 14.81, 15.69], [-0.01, 17.78, 15.69], [1.35, 16.42, 15.69], [4.56, 13.21, 15.69], [1.35, 13.21, 15.75], [5.88, 17.74, 17.61], [2.96, 17.78, 17.79], [-0.01, 14.81, 17.79], [3.0, 14.85, 17.96], [1.6, 13.46, 19.83], [-0.01, 17.78, 19.88], [2.96, 14.81, 19.88], [4.32, 13.46, 19.88], [1.6, 16.17, 19.88], [4.32, 16.17, 19.94], [2.9, 14.77, 21.8], [-0.01, 14.81, 21.97], [2.96, 0.01, 21.96], [0.13, 11.93, 22.14], [4.55, 16.43, 23.93], [2.96, 14.8, 24.1], [5.92, 0.01, 24.11], [1.36, 16.43, 24.11], [4.56, 13.2, 24.01], [1.35, 13.22, 24.21], [5.78, 17.68, 25.99], [2.99, 17.67, 26.01], [5.82, 14.83, 26.13], [3.25, 14.89, 26.37], [0.47, 2.45, 50.41], [4.39, 0.76, 49.5], [2.41, 2.51, 48.37], [0.35, 0.3, 46.47], [4.27, 2.99, 45.45], [2.29, 0.31, 44.41], [0.32, 2.53, 42.58], [4.28, 0.76, 41.55], [2.29, 2.53, 40.51], [0.32, 0.31, 38.68], [4.27, 2.99, 37.65], [2.29, 0.31, 36.62], [0.32, 2.53, 34.78], [4.28, 0.76, 33.76], [2.29, 2.62, 32.77], [0.31, 0.19, 31.16], [4.64, 2.81, 29.88], [2.49, 0.32, 29.38], [0.47, 6.89, 50.41], [4.38, 5.21, 49.5], [2.41, 6.96, 48.37], [0.35, 4.74, 46.47], [4.27, 7.43, 45.45], [2.29, 4.76, 44.41], [0.32, 6.97, 42.58], [4.27, 5.21, 41.55], [2.29, 6.98, 40.51], [0.32, 4.75, 38.68], [4.27, 7.43, 37.65], [2.29, 4.76, 36.62], [0.32, 6.97, 34.78], [4.27, 5.21, 33.76], [2.29, 7.0, 32.75], [0.56, 4.86, 30.6], [4.59, 7.27, 29.53], [2.46, 3.86, 28.35], [0.47, 11.34, 50.41], [4.38, 9.65, 49.5], [2.41, 11.4, 48.37], [0.34, 9.18, 46.47], [4.27, 11.88, 45.45], [2.29, 9.2, 44.41], [0.32, 11.42, 42.58], [4.27, 9.65, 41.55], [2.29, 11.42, 40.51], [0.32, 9.19, 38.68], [4.27, 11.88, 37.65], [2.29, 9.2, 36.62], [0.32, 11.42, 34.78], [4.27, 9.65, 33.76], [2.27, 11.39, 32.67], [0.51, 9.2, 30.73], [4.84, 11.49, 29.72], [2.53, 8.97, 28.32], [0.47, 15.78, 50.41], [4.38, 14.1, 49.5], [2.41, 15.84, 48.37], [0.34, 13.63, 46.47], [4.27, 16.32, 45.45], [2.29, 13.65, 44.41], [0.31, 15.86, 42.58], [4.27, 14.1, 41.55], [2.29, 15.87, 40.51], [0.32, 13.64, 38.68], [4.27, 16.32, 37.65], [2.29, 13.65, 36.62], [0.31, 15.86, 34.78], [4.27, 14.1, 33.76], [2.28, 15.81, 32.74], [0.6, 13.48, 30.67], [4.41, 16.04, 29.92], [2.43, 14.17, 28.37]], "largest_force_eV_per_A": 0.062}, "run_times": ["structure search with the learned potential PET-MAD and D3 (222 atoms): 677 s on 16 vCPUs (Intel Xeon).", "r²SCAN+rVV10 potentials and edges of a bulk crystal in our DFT code, 2 runs (3 to 10 atoms): 4 to 16 s each on 16 vCPUs (AMD EPYC, Intel Xeon).", "HSE06 band edges of a bulk crystal in our DFT code, 2 runs (3 to 10 atoms): 7 to 11 s each on 16 vCPUs (AMD EPYC).", "r²SCAN+rVV10 relaxation of a slab in our DFT code, 5 runs (72 to 222 atoms): 181 to 3,875 s each on 16 vCPUs (AMD EPYC, Intel Xeon).", "r²SCAN+rVV10 single point of a slab in our DFT code, 5 runs (72 to 222 atoms): 54 to 836 s each on 16 vCPUs (AMD EPYC)."]}